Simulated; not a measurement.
{"formula": "Li6MnSe4", "space_group": "P6_3mc", "property": "magnetic ground state among collinear orders", "method": {"name": "r²SCAN", "program": "dft", "known_error": "On insulators without a U in our tests, it told rightly whether a magnet has a net moment or is an antiferromagnet in 124 of 135, missed measured ordered moments by 0.4 μB on average, and gave an order to 9 of 22 that really have none. Its competing phases and elements may have used any of our builds. Put on one zero, their energies agreed within 0.13 meV per atom in nine of ten, but about one magnetic run in fifty ended in another state."}, "notes": ["The moments are spins alone, and a site's is that within a sphere whose radius is about 0.4 of its atom's shortest bond.", "A label such as Se1 counts that element's sites, in the structure's order."], "caution": "Some of these results are doubtful; see the notes after them.", "values": {"magnetic_order": "antiferromagnetic", "kind_of_order_is_decided_in_this_method": true, "net_moment_μB_per_formula_unit": 0.0, "site_moments_μB": {"Mn": [4.13, -4.13], "Se1": [0.04, -0.04], "Se2": [0.04, -0.04]}, "list_of_orders": [{"order": "the ground state's order (spins opposed in half of the Mn–Mn pairs at 5.95 Å)", "energy_meV_per_magnetic_atom": -3.3}, {"order": "spins opposed in 1/3 of the Mn–Mn pairs at 5.95 Å", "energy_meV_per_magnetic_atom": -0.9}, {"order": "spins opposed in 2/3 of the Mn–Mn pairs at 5.95 Å", "energy_meV_per_magnetic_atom": -0.5}, {"order": "parallel spins", "energy_meV_per_magnetic_atom": 0}, {"order": "spins opposed in all of the Mn–Mn pairs at 5.95 Å", "energy_meV_per_magnetic_atom": 1.1}]}, "structure": {"cell": {"a": 8.539, "c": 6.664}, "sites": [["Li", "6c", 0.1513, 0.8487, 0], ["Li", "6c", 0.4602, 0.5398, 0.3636], ["Mn", "2b", "1/3", "2/3", 0.7298], ["Se", "2b", "1/3", "2/3", 0.1022], ["Se", "6c", 0.1748, 0.8252, 0.609]], "relaxed_in": "r²SCAN", "starting_structure": "a guess, made by putting other elements into another crystal's structure, and relaxing or resizing it with learned potentials"}, "ground_state": {"method": "r²SCAN", "program": "dft", "energy_above_hull_meV_per_atom": 59}, "notes_on_the_results": {"notes": ["By their coarse meshes of k-points, the list's energies can be several meV off.", "Another structure of this formula, one built by analogy in space group P4_2/nmc, lies 47 meV per atom below the crystal.", "Spins are opposed in half of the Mn–Mn pairs at 5.95 Å and in all at 6.66 Å.", "This is the lowest state found from five collinear starts. The list's distances and energies, per Mn, are from rougher runs with fewer k-points, on the structure relaxed from parallel spins. With the full k-points, and relaxed only where that promised a gain, this state lies 3.3 meV per Mn below parallel spins. Relaxing this order promised next to no gain, so its structure is the one to which the parallel start relaxed.", "Without a U, the gap in r²SCAN of a compound with moments on an open d shell can be several times too narrow."]}}